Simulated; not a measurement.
{"property": "segregation of a dopant, solute or vacancy to a planar fault", "host": "Al3Sc", "host_structure": "L1₂", "fault": "antiphase boundary on (1 1 1), with a shift of 1/2[1 -1 0]", "guest": "Si on a site of Sc", "series": ["Guests on sites of Sc at the antiphase boundary on (1 1 1), with a shift of 1/2[1 -1 0] in L1₂ Al3Sc"], "definition": "A segregation energy is that of the cell with the guest at a site, less that with it at the reference, 10.6 Å from the fault's middle. A negative one means that the fault binds the guest.", "method": "r²SCAN in VASP 6.6.1, with plane waves and PAW, in a fixed periodic cell of 120 sites, in which the faults lie 24 Å apart and the guest 10.0 Å from its images. The learned potential PET-MAD, which knows no charge, relaxed 15 starts, with the guest or its neighbours pushed off each site. r²SCAN relaxed every atom, from each ideal site and from a form off it, with no shake to break a start's symmetry. It took the PAW files Sc_sv, Al and Si, and our own optimiser moved the atoms. Any Bader charges are critic2's, on VASP's grid, and any moments are within the PAW spheres. The plane waves had a cutoff of 350 eV, with Gaussian smearing of 0.2 eV, and energies are taken to zero width. It was relaxed on 3×3×1 k-points, and its energy is on 7×7×2. Each final structure was run with and without spin, on the coarser mesh, and the lower state kept. PBEsol and RPBE repeated the main sites as single points on r²SCAN's structures, at 350 and 350 eV. The structures were scaled by 0.997 for PBEsol and 1.012 for RPBE, which brings the pure host to that functional's own volume. There is no spin–orbit coupling, and no vibration or temperature. Neighbours are listed out to 3.52 Å, or to 1.22 times the nearest one's distance if that is more. The clean fault's and the perfect crystal's values are from smaller cells, with their own meshes and cutoffs.", "known_errors": "These segregation energies haven't been checked against measurements. Wider or longer cells, or denser k-meshes, moved the energies of ten substitutional solutes in nonmagnetic elemental metals by 0.005 eV (5%) on average, and at most by 0.02. Larger cells weren't tried in compounds. A search with three times the starts and no symmetry changed one of 13 cases drawn at random, none of them an interstitial, by over 0.01 eV. That was Ni in TiN, by 0.06, which can leave its site in several directions. A metal's expansion is an estimate, corrected by the finer mesh's stress and a guessed stiffness, and can differ by 0.05 Å from its relaxed structure's. Any checks and tests that are quoted were made in another program, our DFT code, on like cells. On six nonmagnetic solutes in metals, the two programs' segregation energies differed on average by 0.005 eV (6%) in r²SCAN, and 0.006 (9%) in PBEsol and RPBE.", "doubts": ["Some of these results are doubtful; see the notes after them."], "segregation_energy_on_the_site_nearest_the_fault's_middle_eV": {"r2SCAN": -1.03, "PBEsol": -0.936, "RPBE": -0.844}, "agreement": "The methods agree on the sign. They span 0.186, or 20% of their mean size.", "sites": [{"height_ang": -1.25, "segregation_energy_eV": {"r2SCAN": -1.03, "PBEsol": -0.936, "RPBE": -0.844}, "r2SCAN": {"without_the_guest": {"neighbours_ang": "1 Al at 2.818, 2 Al at 2.831, 4 Al at 2.893, 2 Al at 2.900, 2 Al at 3.034, 1 Sc at 3.127"}, "neighbours_ang": "2 Al at 2.731, 2 Al at 2.761, 1 Sc at 2.818, 2 Al at 2.837, 1 Al at 2.891, 2 Al at 2.946, 2 Al at 3.002", "move_off_the_site_ang": 0.38, "bader_charge_e": -1.5, "segregation_on_the_coarser_mesh_eV": -1.038}}, {"height_ang": -3.52, "segregation_energy_eV": {"r2SCAN": -0.273, "PBEsol": -0.255, "RPBE": -0.247}, "r2SCAN": {"without_the_guest": {"neighbours_ang": "6 Al at 2.889, 3 Al at 2.907, 1 Al at 2.929, 2 Al at 2.984"}, "neighbours_ang": "1 Al at 2.575, 1 Al at 2.600, 1 Al at 2.620, 1 Al at 2.644, 1 Al at 2.796, 1 Al at 2.853, 1 Al at 2.867, 1 Al at 3.077, 1 Al at 3.145, 1 Al at 3.150, 2 Al at 3.333, 1 Sc at 3.456", "move_off_the_site_ang": 0.59, "bader_charge_e": -1.7, "segregation_on_the_coarser_mesh_eV": -0.28}}, {"height_ang": -5.89, "segregation_energy_eV": {"r2SCAN": -0.078}, "r2SCAN": {"without_the_guest": {"neighbours_ang": "1 Al at 2.879, 8 Al at 2.889, 3 Al at 2.902"}, "neighbours_ang": "1 Al at 2.614, 2 Al at 2.648, 2 Al at 2.803, 2 Al at 2.832, 2 Al at 2.868, 2 Al at 3.052, 1 Al at 3.083", "move_off_the_site_ang": 0.29, "bader_charge_e": -1.5, "segregation_on_the_coarser_mesh_eV": -0.049}}, {"height_ang": -8.27, "segregation_energy_eV": {"r2SCAN": -0.093}, "r2SCAN": {"without_the_guest": {"neighbours_ang": "3 Al at 2.883, 6 Al at 2.889, 3 Al at 2.899"}, "neighbours_ang": "1 Al at 2.651, 2 Al at 2.671, 2 Al at 2.810, 2 Al at 2.830, 2 Al at 2.849, 2 Al at 3.009, 1 Al at 3.028", "move_off_the_site_ang": 0.26, "bader_charge_e": -1.4, "segregation_on_the_coarser_mesh_eV": -0.079}}, {"height_ang": -10.63, "role": "the reference", "stands_at_eV": 0.0, "r2SCAN": {"without_the_guest": {"neighbours_ang": "10 Al at 2.890, 2 Al at 2.895"}, "neighbours_ang": "2 Al at 2.631, 2 Al at 2.650, 1 Al at 2.822, 2 Al at 2.841, 1 Al at 2.881, 2 Al at 3.049, 2 Al at 3.082", "move_off_the_site_ang": 0.35, "bader_charge_e": -1.6}}], "change_in_the_fault's_energy_for_each_percent_of_those_sites_mJ_per_m2": {"about": "It's an estimate for dilute guests spread at random, with no segregation. One part sums the energies on the 6 atomic planes of Sc nearest the fault, and is uncertain by about 3.1, from the reference alone. The other is from the fault's own stress, as each per cent changes the lattice by −0.007%, taken as alike along all axes.", "r2SCAN": -15.3, "its_parts": {"from_the_sites": -15.3, "from_the_lattice": 0.0}}, "relaxation_volume_at_the_reference_from_the_cell's_pressure_r2SCAN_ang3": -1.4, "clean_fault_r2SCAN": {"energy_mJ_per_m2": 604, "expansion_along_the_normal_ang": 0.19, "volume_for_each_site_ang3": 17.21}, "perfect_crystal_r2SCAN": {"space_group": "Pm-3m (221)", "unstrained_cell_to_which_the_indices_refer": {"a_ang": 4.086, "b_ang": 4.086, "c_ang": 4.086, "alpha": 90.0, "beta": 90.0, "gamma": 90.0}, "bulk_modulus_at_fixed_shape_and_sites_GPa": 94}, "structures_r2SCAN": {"about": "The atoms are those nearest the guest, in Å from it, with z along the fault's normal.", "cell_ang": [[8.668, -5.004, 0.0], [0.0, 10.009, 0.0], [-1.323, -0.764, 23.809]], "at_a_height_of_-1.25_ang": ["Si 0.000 0.000 0.000", "Al 2.724 -0.096 -0.165", "Al 1.279 2.407 -0.165", "Al 1.427 -0.900 2.186", "Al -0.066 1.686 2.186", "Sc -1.431 -0.826 2.282", "Al 1.291 -2.517 -0.207", "Al -1.535 2.377 -0.207", "Al 1.266 0.731 -2.495", "Al -1.550 -2.498 -0.194", "Al -2.938 -0.094 -0.194", "Al -1.528 0.716 -2.483", "Al -0.144 -1.681 -2.483", "Al 2.860 1.651 2.184", "Al -0.021 -3.364 2.171", "Al -2.924 1.664 2.171", "Sc 2.795 -1.778 -2.623", "Sc -0.142 3.310 -2.623", "Sc -3.081 -1.779 -2.625", "Al 4.195 2.422 -0.200", "Sc 1.426 0.823 4.602", "Al -0.013 -1.679 4.604", "Al -1.461 0.829 4.604", "Al 2.859 -3.371 2.128", "Al -1.490 4.161 2.128", "Al -2.916 -3.334 2.128", "Al -4.346 -0.858 2.128", "Al 4.225 -2.581 -0.158", "Al -0.123 4.949 -0.158", "Al 4.160 0.741 -2.615"], "at_the_reference": ["Si 0.000 0.000 0.000", "Al 1.196 -0.981 2.128", "Al -0.252 1.526 2.128", "Al 1.194 2.353 -0.243", "Al 2.635 -0.143 -0.243", "Al -1.653 -0.954 2.078", "Al 1.176 -2.576 -0.230", "Al -1.643 2.306 -0.230", "Al 1.179 0.680 -2.539", "Al -1.634 -2.564 -0.230", "Al -3.038 -0.133 -0.230", "Al -0.227 -1.755 -2.524", "Al -1.633 0.680 -2.524", "Sc 2.670 1.542 2.125", "Sc -0.241 -3.510 2.134", "Sc -3.160 1.546 2.134", "Sc 2.689 -1.820 -2.606", "Sc -0.231 3.239 -2.606", "Sc -3.141 -1.814 -2.600", "Al 1.222 0.706 4.493", "Al 4.098 -0.961 2.132", "Al 1.217 4.030 2.132", "Al 4.110 2.373 -0.232", "Al -1.686 0.698 4.483", "Al -0.238 -1.809 4.483", "Al -1.689 4.023 2.129", "Al 2.640 -3.474 2.129", "Al -0.234 4.870 -0.225", "Al 4.101 -2.638 -0.225", "Al 4.095 0.695 -2.591"]}, "notes_on_the_results": {"doubts": ["The two farthest sites differ by 0.093 eV, or 9% of the largest energy near the fault, so the reference is that uncertain."]}, "run_times": ["r²SCAN relaxation of the perfect crystal, in VASP (4 atoms): 449 s on 16 vCPUs (AMD EPYC).", "a search of a boundary's structures on the learned potential PET-MAD (40 atoms): 44 s on 16 vCPUs (AMD EPYC).", "r²SCAN relaxation of a fault, with single points of it and of the perfect crystal, in VASP (40 atoms): 6,712 s on 32 vCPUs (AMD EPYC).", "a search of a guest's sites and forms on the learned potential PET-MAD (120 atoms): 64 s on 16 vCPUs (AMD EPYC).", "r²SCAN runs of the wide cell without a guest, in VASP, 2 runs (120 atoms): 4,758 to 8,049 s each on 32 vCPUs (AMD EPYC).", "r²SCAN relaxation and single point of a guest at one site, in VASP, 10 runs (120 atoms): 4,835 to 18,648 s each on 32 vCPUs (AMD EPYC, Intel Xeon).", "PBEsol search for the perfect crystal's volume, in VASP (4 atoms): 79 s on 16 vCPUs (AMD EPYC).", "PBEsol single points on r²SCAN's structures, in VASP, 3 runs (120 atoms): 2,642 to 4,969 s each on 32 vCPUs (AMD EPYC).", "RPBE search for the perfect crystal's volume, in VASP (4 atoms): 104 s on 16 vCPUs (AMD EPYC).", "RPBE single points on r²SCAN's structures, in VASP, 3 runs (120 atoms): 2,547 to 6,324 s each on 32 vCPUs (AMD EPYC)."]}